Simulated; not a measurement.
{"series": "added Cl (1/2 for each (1×1) cell), on bare (100) faces of the class: metallic nitride", "what_changes": "the material, and with it the slab's cell and thickness", "about": "These values are gathered from the members' own records, and the series may have further members that aren't given here. A pair of members is compared in the methods that have both. The methods disagree on it if two put it in opposite orders, each by more than any stated margin, and it's otherwise too close to tell if one is within that margin. Signs are counted likewise. A percentage is null where the mean size is within the margin. Agreement between methods doesn't show that they're right.", "quantities": [{"quantity": "the mean energy of 1/2 Cl₂(g) → Cl(surface), in eV", "methods_and_checks": [{"for": ["bare HfN(100), at 4.9 per nm²", "bare NbN(100), at 5.2 per nm²", "bare TiN(100), at 5.6 per nm²", "bare VN(100), at 6.0 per nm²", "bare ZrN(100), at 4.8 per nm²"], "about": "r²SCAN+rVV10, on the lowest structures that a search on learned potentials and DFT's relaxations found. A mean or a change counts from the starting surface. RPBE and rev-vdW-DF2 are single points on the r²SCAN+rVV10 structures and lattice, and of those only rev-vdW-DF2 has dispersion. The cell keeps the untreated lattice, so a modified layer can be strained. Energies have no zero-point, thermal or spin–orbit terms, and none is a barrier. These values haven't been checked against measurements."}, {"for": ["bare cubic TaN(100), at 5.2 per nm²"], "about": "r²SCAN+rVV10, on the lowest structures that a search on learned potentials and DFT's relaxations found. A mean or a change counts from the starting surface. RPBE and rev-vdW-DF2 are single points on the r²SCAN+rVV10 structures and lattice, and of those only rev-vdW-DF2 has dispersion. The cell keeps the untreated lattice, so a modified layer can be strained. Energies have no zero-point, thermal or spin–orbit terms, and none is a barrier. These values haven't been checked against measurements. "}], "members": [{"member": "bare HfN(100), at 4.9 per nm²", "note": "The added atoms lie on the surface, and break none of its back bonds. Its own record lists a doubt.", "r²SCAN+rVV10": -3.62, "RPBE": -2.96, "rev-vdW-DF2": -3.22}, {"member": "bare NbN(100), at 5.2 per nm²", "note": "The added atoms lie on the surface, and break none of its back bonds.", "r²SCAN+rVV10": -2.64, "RPBE": -2.0, "rev-vdW-DF2": -2.37}, {"member": "bare TiN(100), at 5.6 per nm²", "note": "The added atoms lie on the surface, and break none of its back bonds.", "r²SCAN+rVV10": -2.61, "RPBE": -1.99, "rev-vdW-DF2": -2.3}, {"member": "bare VN(100), at 6.0 per nm²", "note": "Back bonds broken in the cell: 3. Added atoms that lie beneath a neighbour: 0. Atoms other than H, N, O, S and halogens that lie over 1.2 Å from the starting places that they best match: 1 V (up to 1.5 Å). Its own record lists a doubt.", "r²SCAN+rVV10": -2.03, "RPBE": -1.29, "rev-vdW-DF2": -1.58}, {"member": "bare ZrN(100), at 4.8 per nm²", "note": "The added atoms lie on the surface, and break none of its back bonds.", "r²SCAN+rVV10": -3.3, "RPBE": -2.66, "rev-vdW-DF2": -2.93}, {"member": "bare cubic TaN(100), at 5.2 per nm²", "note": "The added atoms lie on the surface, and break none of its back bonds. Its own record lists a doubt.", "r²SCAN+rVV10": -3.01, "RPBE": -2.32, "rev-vdW-DF2": -2.69}], "agreement": {"margin": 0.03, "all methods": {"on_each_member's_sign": {"agree": 6, "disagree": 0}, "on_each_pair's_order": {"agree": 14, "disagree": 0, "too_close_to_tell": 1}}, "RPBE against r²SCAN+rVV10": {"on_each_member's_sign": {"agree": 6, "disagree": 0}, "on_each_pair's_order": {"agree": 14, "disagree": 0, "too_close_to_tell": 1}, "mean_difference": 0.665, "mean_absolute_difference_as_percent_of_the_mean_size": 23.2, "mean_absolute_difference_in_changes_between_members_as_percent_of_their_mean_size": 7.4}, "rev-vdW-DF2 against r²SCAN+rVV10": {"on_each_member's_sign": {"agree": 6, "disagree": 0}, "on_each_pair's_order": {"agree": 14, "disagree": 0, "too_close_to_tell": 1}, "mean_difference": 0.353, "mean_absolute_difference_as_percent_of_the_mean_size": 12.3, "mean_absolute_difference_in_changes_between_members_as_percent_of_their_mean_size": 11.7}}}, {"quantity": "the change of the work function, in eV", "methods_and_checks": [{"for": ["bare HfN(100), at 4.9 per nm²", "bare NbN(100), at 5.2 per nm²", "bare TiN(100), at 5.6 per nm²", "bare ZrN(100), at 4.8 per nm²"], "about": "r²SCAN+rVV10, on the lowest structures that a search on learned potentials and DFT's relaxations found. A mean or a change counts from the starting surface. RPBE and rev-vdW-DF2 are single points on the r²SCAN+rVV10 structures and lattice, and of those only rev-vdW-DF2 has dispersion. The cell keeps the untreated lattice, so a modified layer can be strained. Energies have no zero-point, thermal or spin–orbit terms, and none is a barrier. These values haven't been checked against measurements."}, {"for": ["bare VN(100), at 6.0 per nm²"], "about": "r²SCAN+rVV10, on the lowest structures that a search on learned potentials and DFT's relaxations found. A mean or a change counts from the starting surface. RPBE and rev-vdW-DF2 are single points on the r²SCAN+rVV10 structures and lattice, and of those only rev-vdW-DF2 has dispersion. The cell keeps the untreated lattice, so a modified layer can be strained. Energies have no zero-point, thermal or spin–orbit terms, and none is a barrier. These values haven't been checked against measurements. A rebuilt layer's shift of levels depends on the structure that its search ended in, which all the methods share. In 76 such layers a second search moved it by a mean 22% (0.24 eV) in r²SCAN+rVV10, and by up to 2 eV, with a change of sign. It moved 78 plain overlayers' shifts by a mean 4%, and seven of those by 0.05 to 0.5 eV."}, {"for": ["bare cubic TaN(100), at 5.2 per nm²"], "about": "r²SCAN+rVV10, on the lowest structures that a search on learned potentials and DFT's relaxations found. A mean or a change counts from the starting surface. RPBE and rev-vdW-DF2 are single points on the r²SCAN+rVV10 structures and lattice, and of those only rev-vdW-DF2 has dispersion. The cell keeps the untreated lattice, so a modified layer can be strained. Energies have no zero-point, thermal or spin–orbit terms, and none is a barrier. These values haven't been checked against measurements. "}], "members": [{"member": "bare HfN(100), at 4.9 per nm²", "note": "Its own record lists a doubt.", "r²SCAN+rVV10": 2.85, "RPBE": 2.94, "rev-vdW-DF2": 2.64}, {"member": "bare NbN(100), at 5.2 per nm²", "r²SCAN+rVV10": 2.87, "RPBE": 2.83, "rev-vdW-DF2": 2.56}, {"member": "bare TiN(100), at 5.6 per nm²", "r²SCAN+rVV10": 3.12, "RPBE": 3.09, "rev-vdW-DF2": 2.82}, {"member": "bare VN(100), at 6.0 per nm²", "note": "Its own record lists a doubt.", "r²SCAN+rVV10": 2.41, "RPBE": 2.11, "rev-vdW-DF2": 1.85}, {"member": "bare ZrN(100), at 4.8 per nm²", "r²SCAN+rVV10": 3.29, "RPBE": 3.32, "rev-vdW-DF2": 3.01}, {"member": "bare cubic TaN(100), at 5.2 per nm²", "note": "Its own record lists a doubt.", "r²SCAN+rVV10": 2.59, "RPBE": 2.55, "rev-vdW-DF2": 2.3}], "agreement": {"margin": 0.03, "all methods": {"on_each_member's_sign": {"agree": 6, "disagree": 0}, "on_each_pair's_order": {"agree": 14, "disagree": 0, "too_close_to_tell": 1}}, "RPBE against r²SCAN+rVV10": {"on_each_member's_sign": {"agree": 6, "disagree": 0}, "on_each_pair's_order": {"agree": 14, "disagree": 0, "too_close_to_tell": 1}, "mean_difference": -0.0483, "mean_absolute_difference_as_percent_of_the_mean_size": 3.1, "mean_absolute_difference_in_changes_between_members_as_percent_of_their_mean_size": 36.1}, "rev-vdW-DF2 against r²SCAN+rVV10": {"on_each_member's_sign": {"agree": 6, "disagree": 0}, "on_each_pair's_order": {"agree": 14, "disagree": 0, "too_close_to_tell": 1}, "mean_difference": -0.325, "mean_absolute_difference_as_percent_of_the_mean_size": 11.4, "mean_absolute_difference_in_changes_between_members_as_percent_of_their_mean_size": 30.8}}}]}